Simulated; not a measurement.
{"property": "segregation of a dopant, solute or vacancy to a planar fault", "host": "W", "host_structure": "bcc", "fault": "top of the slip by 1/2[1 -1 1] on (1 1 0)", "guest": "Al on a site of W", "series": ["Guests on sites of W at the top of the slip by 1/2[1 -1 1] on (1 1 0) in bcc W"], "definition": "A segregation energy is that of the cell with the guest at a site, less that with it at the reference, 10.2 Å from the fault's middle. A negative one means that the fault binds the guest. The crystal has slipped by 0.50 of the vector, where its energy is highest, so a negative one lowers the barrier to slip.", "method": "r²SCAN, with plane waves and PAW, in a fixed periodic cell of 120 sites, in which the faults lie 23 Å apart and the guest 9.0 Å from its images. The learned potential PET-MAD, which knows no charge, relaxed 15 starts, with the guest or its neighbours pushed off each site. r²SCAN relaxed every atom, from each ideal site, keeping each start's symmetry, with each atomic plane's centre held sideways. The plane waves faded out smoothly about a cutoff of 330 eV, with Gaussian smearing of 0.2 eV, and energies are taken to zero width. It was relaxed on 4×3×1 k-points, and its energy is on 7×6×2 (generalised). The DFT code's search for lower electronic states ran on each final structure, on the coarser mesh, and included magnetic ones. PBEsol and RPBE repeated the main sites as single points on r²SCAN's structures, at 330 and 330 eV. The structures were scaled by 0.995 for PBEsol and 1.009 for RPBE, which brings the pure host to that functional's own volume. There is no spin–orbit coupling, and no vibration or temperature. Neighbours are listed out to 3.35 Å, or to 1.22 times the nearest one's distance if that is more.", "known_errors": "These segregation energies haven't been checked against measurements. Wider or longer cells, or denser k-meshes, moved the energies of ten substitutional solutes in nonmagnetic elemental metals by 0.005 eV (5%) on average, and at most by 0.02. Larger cells weren't tried in compounds. A search with three times the starts and no symmetry changed one of 13 cases drawn at random, none of them an interstitial, by over 0.01 eV. That was Ni in TiN, by 0.06, which can leave its site in several directions. A metal's expansion is an estimate, corrected by the finer mesh's stress and a guessed stiffness, and can differ by 0.05 Å from its relaxed structure's.", "segregation_energy_on_the_site_nearest_the_fault's_middle_eV": {"r2SCAN": -0.564, "PBEsol": -0.496, "RPBE": -0.5}, "agreement": "The methods agree on the sign. They span 0.068, or 13% of their mean size.", "sites": [{"height_ang": -1.22, "segregation_energy_eV": {"r2SCAN": -0.564, "PBEsol": -0.496, "RPBE": -0.5}, "r2SCAN": {"without_the_guest": {"neighbours_ang": "6 W at 2.744, 2 W at 2.796, 4 W at 3.169", "bader_charge_e": 0.0}, "neighbours_ang": "2 W at 2.723, 2 W at 2.747, 2 W at 2.777, 2 W at 2.792, 2 W at 3.101, 1 W at 3.132, 1 W at 3.138", "move_off_the_site_ang": 0.05, "bader_charge_e": 1.58, "segregation_on_the_coarser_mesh_eV": -0.601}}, {"height_ang": -3.46, "segregation_energy_eV": {"r2SCAN": 0.074, "PBEsol": 0.106, "RPBE": 0.089}, "r2SCAN": {"without_the_guest": {"neighbours_ang": "2 W at 2.738, 6 W at 2.744, 2 W at 3.164, 4 W at 3.169", "bader_charge_e": 0.0}, "neighbours_ang": "2 W at 2.758, 1 W at 2.769, 4 W at 2.775, 1 W at 2.780, 1 W at 3.116, 3 W at 3.122, 1 W at 3.141, 1 W at 3.146", "move_off_the_site_ang": 0.01, "bader_charge_e": 1.53, "segregation_on_the_coarser_mesh_eV": 0.08}}, {"height_ang": -5.69, "segregation_energy_eV": {"r2SCAN": 0.048}, "r2SCAN": {"without_the_guest": {"neighbours_ang": "2 W at 2.738, 6 W at 2.744, 4 W at 3.166, 2 W at 3.169", "bader_charge_e": 0.0}, "neighbours_ang": "2 W at 2.764, 5 W at 2.770, 1 W at 2.773, 2 W at 3.123, 2 W at 3.131, 1 W at 3.139, 1 W at 3.144", "move_off_the_site_ang": 0.0, "bader_charge_e": 1.59, "segregation_on_the_coarser_mesh_eV": 0.049}}, {"height_ang": -7.93, "segregation_energy_eV": {"r2SCAN": 0.023}, "r2SCAN": {"without_the_guest": {"neighbours_ang": "8 W at 2.745, 6 W at 3.169", "bader_charge_e": 0.0}, "neighbours_ang": "4 W at 2.768, 4 W at 2.773, 2 W at 3.128, 2 W at 3.133, 1 W at 3.138, 1 W at 3.143", "move_off_the_site_ang": 0.0, "bader_charge_e": 1.59, "segregation_on_the_coarser_mesh_eV": 0.027}}, {"height_ang": -10.18, "role": "the reference", "stands_at_eV": 0.0, "r2SCAN": {"without_the_guest": {"neighbours_ang": "8 W at 2.744, 6 W at 3.169", "bader_charge_e": 0.0}, "neighbours_ang": "4 W at 2.768, 4 W at 2.773, 2 W at 3.128, 3 W at 3.135, 1 W at 3.143", "move_off_the_site_ang": 0.0, "bader_charge_e": 1.59}}], "change_in_the_fault's_energy_for_each_percent_of_those_sites_mJ_per_m2": {"about": "It's an estimate for dilute guests spread at random, with no segregation. One part sums the energies on the 6 atomic planes of W nearest the fault, and is uncertain by about 3.1, from the reference alone. The other is from the clean fault's energies in the DFT code under biaxial strains of ±2%, as each per cent changes the lattice by −0.029%, taken as alike along all axes.", "r2SCAN": -20.5, "its_parts": {"from_the_sites": -19.9, "from_the_lattice": -0.6}}, "relaxation_volume_at_the_reference_from_the_cell's_pressure_r2SCAN_ang3": -1.4, "clean_fault_r2SCAN": {"energy_mJ_per_m2": 1942, "expansion_along_the_normal_ang": 0.18, "volume_for_each_site_ang3": 16.04}, "perfect_crystal_r2SCAN": {"space_group": "Im-3m (229)", "unstrained_cell_to_which_the_indices_refer": {"a_ang": 3.169, "b_ang": 3.169, "c_ang": 3.169, "alpha": 90.0, "beta": 90.0, "gamma": 90.0}, "bulk_modulus_at_fixed_shape_and_sites_GPa": 319}, "structures_r2SCAN": {"about": "The atoms are those nearest the guest, in Å from it, with z along the fault's normal.", "cell_ang": [[7.318, -5.175, 0.0], [1.83, 10.35, 0.0], [0.457, -1.294, 22.59]], "at_a_height_of_-1.22_ang": ["Al 0.000 0.000 0.000", "W 0.917 1.305 -2.204", "W -0.922 -1.310 -2.204", "W 2.744 -0.009 0.069", "W -2.747 0.003 0.068", "W 1.365 -0.024 2.417", "W -1.373 0.019 2.416", "W -0.930 2.629 0.046", "W 0.925 -2.635 0.046", "W 1.805 -1.280 -2.171", "W -1.810 1.276 -2.171", "W 1.801 2.562 0.043", "W -1.808 -2.564 0.044", "W 0.466 2.611 2.494", "W -0.471 -2.616 2.495", "W 2.283 -2.580 2.467", "W -2.286 2.578 2.471", "W -0.002 -0.002 -4.433", "W 3.662 1.289 -2.191", "W -0.006 3.885 -2.193", "W 0.003 -3.889 -2.193", "W -3.666 -1.295 -2.192", "W 3.658 -2.588 0.027", "W 3.202 2.585 2.476", "W -3.205 -2.591 2.478", "W 4.117 0.005 2.490", "W 0.453 -1.290 4.707", "W -0.457 1.286 4.707"], "at_the_reference": ["Al 0.000 0.000 0.000", "W 0.923 1.304 -2.258", "W -0.927 2.608 0.002", "W 0.924 1.302 2.262", "W -0.926 -1.311 -2.257", "W 2.771 -0.006 0.000", "W 0.924 -2.614 0.001", "W -0.926 -1.309 2.263", "W -2.774 -0.001 0.001", "W -1.808 1.275 -2.210", "W 1.807 -1.281 -2.210", "W -1.810 1.276 2.218", "W 1.807 -1.282 2.218", "W 1.813 2.561 0.001", "W -1.814 -2.567 0.001", "W -0.004 3.883 -2.235", "W -0.001 -0.003 -4.482", "W 3.664 1.288 -2.236", "W -0.004 3.882 2.242", "W 3.658 -2.591 0.001", "W -0.001 -0.003 4.485", "W 3.664 1.288 2.242", "W -3.666 -1.294 -2.235", "W 0.003 -3.888 -2.236", "W 0.002 -3.888 2.242", "W -3.666 -1.294 2.242"]}, "run_times": ["r²SCAN relaxation of the perfect crystal, in the DFT code (1 atoms): 11 s on 8 vCPUs (AMD EPYC).", "r²SCAN single points of the perfect crystal, in the DFT code (10 atoms): 65 s on 8 vCPUs (AMD EPYC).", "r²SCAN relaxations and single points along a slip, in the DFT code (10 atoms): 634 s on 16 vCPUs (AMD EPYC).", "a search of a guest's sites and forms on the learned potential PET-MAD (120 atoms): 43 s on 16 vCPUs (AMD EPYC).", "r²SCAN runs of the wide cell without a guest, in the DFT code, 2 runs (120 atoms): 314 to 864 s each on 16 vCPUs (AMD EPYC, AMD EPYC 9755).", "r²SCAN relaxation and single point of a guest at one site, in the DFT code, 5 runs (120 atoms): 1,243 to 2,697 s each on 16 vCPUs (AMD EPYC 9755, Intel Xeon, Intel Xeon 6975P-C).", "PBEsol search for the perfect crystal's volume, in the DFT code (1 atoms): 5 s on 8 vCPUs (AMD EPYC).", "PBEsol single points on r²SCAN's structures, in the DFT code, 3 runs (120 atoms): 699 to 1,784 s each on 16 vCPUs (AMD EPYC 9755, Intel Xeon, Intel Xeon 6975P-C).", "RPBE search for the perfect crystal's volume, in the DFT code (1 atoms): 5 s on 8 vCPUs (AMD EPYC).", "RPBE single points on r²SCAN's structures, in the DFT code, 3 runs (120 atoms): 1,298 to 1,875 s each on 16 vCPUs (Intel Xeon)."]}